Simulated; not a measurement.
{"series": "Adsorption of SiH3(NMe2) on bare HfO₂", "what_changes": "its form and face", "about": "These values are gathered from the members' own records, and the series may have further members that aren't given here. A pair of members is compared in the methods that have both. The methods disagree on it if two put it in opposite orders, each by more than any stated margin, and it's otherwise too close to tell if one is within that margin. Signs are counted likewise. A percentage is null where the mean size is within the margin. Agreement between methods doesn't show that they're right.", "quantities": [{"quantity": "adsorption energy, in eV", "methods_and_checks": ["Plane-wave PAW DFT, with one adsorbate in a periodic slab's cell. A learned potential proposed the poses, r²SCAN+rVV10 relaxed the best, and the other functionals took its lowest structure, which they relaxed again on metals and left as it was elsewhere, so another form may be lower in them. Each value is for the lowest structure found in which the adsorbate stays whole, counted from the clean slab and the free adsorbate, and is negative for binding. A member that reacted in every start, or in effect in its lowest structure, is missing. Reactions weren't searched for and no barrier was calculated, so a member with no remark on a lower product may be only metastable too. Members can also differ in their cell, as each one's coverage shows, and unlike surfaces in their slab's thickness and in how fully they're ended."], "members": [{"member": "bare monoclinic HfO₂(-111)", "note": "0.8 per nm²; N bonded to the surface's Hf at 2.37 Å; its class is unchecked against measurements", "r²SCAN+rVV10": -1.87, "rev-vdW-DF2": -1.45, "RPBE-D3": -1.27, "HSE06-D3": -2.05, "ωB97M-V": -1.9}, {"member": "bare monoclinic HfO₂(001)", "note": "0.9 per nm²; Si bonded to the surface's O at 1.67 Å, with 1 Hf–O bond of the slab opened; counted from a metastable form of the clean slab; the search also met a lower product of a reaction, at -3.00 eV in r²SCAN+rVV10; its class is unchecked against measurements", "r²SCAN+rVV10": -2.12, "rev-vdW-DF2": -1.67, "RPBE-D3": -1.48, "HSE06-D3": -2.31, "ωB97M-V": -2.04}, {"member": "bare amorphous HfO₂", "note": "0.8 per nm²; N bonded to the surface's Hf at 2.30 Å; its class is unchecked against measurements", "r²SCAN+rVV10": -2.15, "rev-vdW-DF2": -1.77, "RPBE-D3": -1.63, "HSE06-D3": -2.25, "ωB97M-V": -2.2}], "agreement": {"margin": 0.05, "all methods": {"on_each_member's_sign": {"agree": 3, "disagree": 0}, "on_each_pair's_order": {"agree": 2, "disagree": 1}}, "rev-vdW-DF2 against r²SCAN+rVV10": {"on_each_member's_sign": {"agree": 3, "disagree": 0}, "on_each_pair's_order": {"agree": 2, "disagree": 0, "too_close_to_tell": 1}, "mean_difference": 0.417, "mean_absolute_difference_as_percent_of_the_mean_size": 20.4, "mean_absolute_difference_in_changes_between_members_as_percent_of_their_mean_size": 25.0}, "RPBE-D3 against r²SCAN+rVV10": {"on_each_member's_sign": {"agree": 3, "disagree": 0}, "on_each_pair's_order": {"agree": 2, "disagree": 0, "too_close_to_tell": 1}, "mean_difference": 0.587, "mean_absolute_difference_as_percent_of_the_mean_size": 28.7, "mean_absolute_difference_in_changes_between_members_as_percent_of_their_mean_size": 42.9}, "HSE06-D3 against r²SCAN+rVV10": {"on_each_member's_sign": {"agree": 3, "disagree": 0}, "on_each_pair's_order": {"agree": 2, "disagree": 0, "too_close_to_tell": 1}, "mean_difference": -0.157, "mean_absolute_difference_as_percent_of_the_mean_size": 7.7, "mean_absolute_difference_in_changes_between_members_as_percent_of_their_mean_size": 32.1}, "ωB97M-V against r²SCAN+rVV10": {"on_each_member's_sign": {"agree": 3, "disagree": 0}, "on_each_pair's_order": {"agree": 2, "disagree": 0, "too_close_to_tell": 1}, "mean_difference": 0.0, "mean_absolute_difference_as_percent_of_the_mean_size": 2.6, "mean_absolute_difference_in_changes_between_members_as_percent_of_their_mean_size": 46.4}}}]}